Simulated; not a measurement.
{"formula": "Sr3In2Ge3O12", "space_group": "Ia-3d", "property": "band gap", "method": {"name": "HSE06, without phonons or spin–orbit coupling, but for the values that name the coupling", "program": "dft", "known_error": "In our tests on crystals other than halides to which it gave 4 to 6 eV, HSE06 missed 14 measured band gaps by 0.4 eV on average, nearly always too narrow, and 28 edges of absorption by as much, either way."}, "values": {"band_gap_eV": 4.45, "gap_type": "direct", "valence_top_at": "Γ", "conduction_bottom_at": "Γ", "least_direct_gap_eV": 4.45, "band_gap_with_spin_orbit_eV": 4.45}, "structure": {"cell": {"a": 12.9}, "sites": [["Sr", "24c", 0.125, 0, 0.25], ["In", "16a", 0, 0, 0], ["Ge", "24d", 0.375, 0, 0.25], ["O", "96h", 0.0386, 0.0508, 0.656]], "relaxed_in": "r²SCAN", "starting_structure": "a guess, made by putting other elements into another crystal's structure, and relaxing or resizing it with learned potentials"}, "ground_state": {"method": "r²SCAN", "program": "dft", "energy_above_hull_meV_per_atom": 0, "band_gap_eV": 3.38, "magnetic_order": "none"}, "notes_on_the_results": {"notes": ["Spin–orbit coupling doesn't change the gap in r²SCAN on this structure, and so is taken not to change HSE06's."]}, "run_times": {"this_property": ["HSE06 single point (80 atoms, 2×2×2 k-mesh): 43 s on 32 vCPUs (Intel Xeon).", "r²SCAN+SOC single point with band energies (80 atoms, 2×2×2 k-mesh, with a search for the band edges over many further k-points): 54 s on 16 vCPUs (AMD EPYC).", "Together these used 37 vCPU-minutes.", "Of these, the runs added for a study of the band edges with spin–orbit coupling (methods run: r²SCAN+SOC) used 14 vCPU-minutes.", "A calculation may also rest on runs that weren't added for it."]}}